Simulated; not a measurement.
{"property": "local vibrational modes of a defect", "host": "monoclinic ZrO₂", "formula": "ZrO2", "defect": "La on a site of Zr paired with an interstitial H", "symbol": "La_Zr–H_i", "charge": "0", "space_group_of_the_host": "P2_1/c", "series": ["Local modes of an interstitial H paired with another defect, in monoclinic ZrO₂", "Local modes of La_Zr–H_i in monoclinic ZrO₂, by charge", "Local modes of La_Zr–H_i(0) across hosts"], "method": "Every value is calculated by DFT, and not measured, in the plane-wave PAW program VASP 6.6.1, and is in the meta-GGA r²SCAN unless it's under another method's name. The cell has 72 sites, on the lattice of r²SCAN in our DFT code, with one mean-value k-point, a cutoff of 500 eV and the PAW files H_GW, La_GW, O_GW_new and Zr_sv_GW. Each run began with a rough one in PBEsol. The form and spin that it starts from were the lowest at this charge in HSE06, in a search of many sites, shapes and spins in our DFT code, on an earlier build, in which this charge is stable for some Fermi levels. That leaves out states whose carrier spreads into the host's bands. Such a search misses a lower form in about 4% of cases. r²SCAN relaxed that start, and moved the light atom (H#1) by ±0.02 Å along three axes. The other force constants began as the perfect supercell's in r²SCAN, with guessed springs for new bonds. Those that a local mode needs were then calculated, by further moves along it, until at least 95% of it lay along calculated moves. That analysis is by our own code. To compare methods, the screened hybrid HSE06 and the GGAs PBEsol and RPBE were each set to relax the defect in that cell, and to move it there along the highest of those modes, up to three (only the highest of a degenerate set), allowing for a small change in their shape. All keep that one lattice. Each method's own would change its values. A stretch's anharmonic levels solve Schrödinger's equation on r²SCAN's curve along that mode alone. That leaves out its coupling to bends, rotation and the neighbours' own motion, which matters most for H between two atoms or in a strong hydrogen bond. There is no dispersion term, spin–orbit coupling, temperature or zero-point expansion of the lattice.", "lab_check": "For modes of H, r²SCAN passed a check against 43 measured lines, mostly stretches, in Si, Ge, III–V and II–VI compounds and oxides. Taking the anharmonic fundamental where one is given, it was 3.3% off on average and 12% at worst, and its changes between defects in one host were 15% off, with the right sign in all 61 that were over 3%. Ten of those stretches have only a harmonic value, which was 5% too high on average. With the same anharmonic shifts, HSE06 was about 4% off (mostly too high), PBEsol 6% (mostly too low) and RPBE 3%. Over both H and heavier atoms, 45 isotope shifts were 4.6% off. Most of the measured lines were read in abstracts, reviews and tables, and no mode in a gap of the host's bands was among them.", "known_error": "In 95 defects in oxides, nitrides and other crystals with wide gaps, a cell of about twice this size changed local modes by 0.5% on average and 2.6% at most, but for one that relaxed otherwise. A 2×2×2 k-mesh changed those of about 120 defects by 0.2% on average and 3% at most. Harder PAW files at 950 eV changed 115 defects' modes by 0.5% on average and 7% at most. Moving every atom changed three defects' by at most 0.2%. A mode near a band's edge can count as local in one cell and not in another, and one can be missed if it's weakly localised, above all in a gap, or if it lies mostly on a displaced neighbour. Under 1,000 cm⁻¹ HSE06's values, which come from its forces, are now and then rough. ", "definitions": "A local mode here lies outside the perfect crystal's phonon bands (over 1% above their top, or in a gap and 2.5% clear of them), and has at least 30% of its kinetic energy on the light atoms and their neighbours. The defect's other atoms may have modes of their own, which are given apart, and only where they were calculated and lie over 2% above the bands. The point group is that of the atoms within about 3 Å of the defect, to 0.05 Å. Modes that it makes degenerate are given as one, at their mean, since the cell's shape and its k-points can split them, and can lower the point group too. Wavenumbers are harmonic unless they're called anharmonic, and are for each element's commonest isotope. Whether a mode shows in infrared absorption or Raman scattering isn't calculated. A light atom's force constants and own wavenumbers are with every other atom held, along its three principal axes, and aren't lines of a spectrum. Its quartiles are those of the wavenumbers among which its kinetic energy along that axis is shared once all atoms move. Inside the host's bands these are rough, since they rest mostly on the perfect crystal's force constants, and are no sharp lines. A small v is a vacancy.", "notes": ["In the search r²SCAN preferred a somewhat different structure, so in r²SCAN this one may be metastable."], "structure_in_r²SCAN": {"shape": "One H lies between the sites, with 1 O at 0.98 Å. One La lies on a 7-fold site of Zr, with 7 O at 2.24 to 2.47 Å. Those two atoms are 3.14 Å apart.", "point_group": "C1", "atoms_Å": {"H#1": "0.000 0.000 0.000", "O#2": "-0.584 -0.788 -0.058", "Zr#3": "-2.118 0.643 0.593", "Zr#4": "1.114 -2.155 0.153", "La#5": "-1.492 -1.707 -2.166", "O#6": "-0.241 1.596 0.761"}, "largest_force_left_eV/Å": 0.005}, "electrons_in_r²SCAN": {"net_spin_μB": 0, "least_gap_within_one_spin_at_the_k_point_eV": 4.4, "energies_of_other_net_spins_above_it_unrelaxed_eV": {"2 μB": 4.41}}, "top_of_the_host's_phonon_bands_in_r²SCAN": "806 cm⁻¹, from the force constants of a perfect cell of 144 sites. Those lack the long-range field of the longest longitudinal optical waves, which may lie higher, or in a gap. Without that field a gap among the optical bands can also close, and a mode in it then isn't listed.", "local_modes": [{"r²SCAN_wavenumber_cm⁻¹": 3391, "degeneracy": 1, "lies": "321% above the host's phonon bands", "motion": "It mainly stretches O#2–H#1.", "shares_of_its_kinetic_energy": {"H#1": 0.94, "O#2": 0.06}, "moves_for_a_longest_of_1": {"H#1": "0.64 0.77 0.03", "O#2": "-0.04 -0.05 0.00"}, "changes_of_bonds_with_those_moves": {"H#1–O#2": 1.06, "H#1–Zr#3": 0.37, "H#1–Zr#4": 0.39}, "isotopes_in_r²SCAN": [{"change": "D in place of H at H#1", "wavenumber_cm⁻¹": 2466, "shift_cm⁻¹": -924.4, "ratio_of_H's_to_D's": 1.375}, {"change": "¹⁸O in place of ¹⁶O at O#2", "wavenumber_cm⁻¹": 3380, "shift_cm⁻¹": -10.7}], "anharmonic_in_r²SCAN": {"fundamental_cm⁻¹": "not given, as the stretch pulls on the neighbours too hard for one coordinate to describe it, which makes its harmonic value rough too", "change_in_O#2–H#1_in_Å_and_energy_in_eV": ["-0.260 2.880", "-0.130 0.481", "0.000 0.000", "0.130 0.247", "0.260 0.728", "0.390 1.223", "0.520 1.650"]}, "by_method_cm⁻¹": {"r²SCAN": 3391, "HSE06": 3517, "PBEsol": 3130, "RPBE": 3239}, "methods'_range_as_%_of_their_mean": 11.7}, {"r²SCAN_wavenumber_cm⁻¹": 1101, "degeneracy": 1, "lies": "36% above the host's phonon bands", "motion": "H#1 moves across its bond to O#2: a bend, or wag.", "shares_of_its_kinetic_energy": {"H#1": 0.95, "O#2": 0.02}, "moves_for_a_longest_of_1": {"H#1": "-0.78 0.63 0.03"}, "changes_of_bonds_with_those_moves": {"H#1–Zr#3": -0.91, "H#1–Zr#4": 0.92}, "isotopes_in_r²SCAN": [{"change": "D in place of H at H#1", "no_value": "It then mixes with other modes, or no longer counts as local."}, {"change": "¹⁸O in place of ¹⁶O at O#2", "wavenumber_cm⁻¹": 1099, "shift_cm⁻¹": -1.2}], "by_method_cm⁻¹": {"r²SCAN": 1101, "HSE06": 1087, "PBEsol": 1066, "RPBE": 1115}, "methods'_range_as_%_of_their_mean": 4.4}], "light_atoms_in_r²SCAN": [{"atom": "H#1", "neighbours_Å": {"O#2": 0.982, "Zr#3": 2.291, "Zr#4": 2.431}, "nearest_N_O_or_F_that_it_faces": "O#6, at 1.78 Å from it and 2.54 Å from O#2, with an angle of 131° at the H", "principal_axes": [{"axis": "-0.64 -0.77 -0.03", "force_constant_eV/Å²": 40.2, "own_wavenumber_cm⁻¹": 3294, "quartiles_cm⁻¹": [3390, 3390, 3390]}, {"axis": "-0.77 0.64 0.02", "force_constant_eV/Å²": 4.33, "own_wavenumber_cm⁻¹": 1081, "quartiles_cm⁻¹": [1100, 1100, 1100]}, {"axis": "0.00 -0.03 1.00", "force_constant_eV/Å²": 1.27, "own_wavenumber_cm⁻¹": 586, "quartiles_cm⁻¹": [490, 610, 660]}], "harmonic_zero_point_energy_saved_by_D_meV": 88}], "bonds_by_method_Å": {"H#1–O#2": {"r²SCAN": 0.982, "HSE06": 0.976, "PBEsol": 1.004, "RPBE": 0.993}, "H#1···O#6": {"r²SCAN": 1.785, "HSE06": 1.815, "PBEsol": 1.721, "RPBE": 1.745}}, "host_crystal": {"primitive_cell_Å": ["5.1534 0.0000 -0.0098", "0.0000 5.2249 0.0000", "-0.8617 0.0000 5.2606"], "supercell_matrices": {"72 sites": [[-1, 1, 1], [-1, -1, 1], [1, 0, 2]]}}, "run_times": ["r²SCAN relaxation, force constants and local modes, in VASP, in the small cell (73 atoms): 3,615 s on 16 vCPUs (AMD EPYC).", "HSE06 relaxation and displacements, in VASP, in the small cell (73 atoms): 2,807 s on 32 vCPUs (AMD EPYC).", "PBEsol relaxation and displacements, in VASP, in the small cell (73 atoms): 475 s on 16 vCPUs (AMD EPYC).", "RPBE relaxation and displacements, in VASP, in the small cell (73 atoms): 535 s on 16 vCPUs (AMD EPYC).", "r²SCAN single point at another spin, in VASP, in the small cell (73 atoms): 233 s on 16 vCPUs (Intel Xeon)."]}